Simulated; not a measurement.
{"material": "amorphous Al₅₂Ta₃₅Si₈Ti₅ oxide", "family": "silicate, aluminate and oxynitride glasses", "design": {"Al": 52, "Mg": 0, "Sr": 0, "La": 0, "Y": 0, "Sc": 0, "Ta": 35, "Ti": 5, "nitrogen": 0}, "nominal_atomic_percent": {"Al": 17.84, "Ta": 12.01, "Si": 2.74, "Ti": 1.72, "O": 65.69}, "method": "One small cell of this glass, which a learned potential quenched from the melt. r²SCAN in the DFT code relaxed the atoms without spin, in a cell whose volume the potential had set, and HSE06 was run on the result. A gap lies between a cell's highest filled and lowest empty levels at Γ, so tail and defect states count. The formation energy is from the elements' crystals and O₂ and N₂ molecules, with no correction. The quench is many orders of magnitude faster than any real melt's, and the glass has no hydrogen or pores, so a deposited film may be denser or lighter. This composition may crystallise or unmix when it is really melted.", "check_against_measurements": "None of these values has been checked against measurements.", "atoms_in_the_cell": {"Al": 14, "O": 54, "Si": 3, "Ta": 10, "Ti": 1}, "shows_crystalline_order": false, "formation_energy_ev_per_atom": -3.025, "r2scan_gap_ev": 3.56, "hse06_gap_ev": 4.894, "relaxation": {"converged": true, "steps": 10, "energy_change_ev": -0.298, "largest_force_left_ev_per_angstrom": 0.031}, "structure_from_the_learned_potential": {"cubic_cell_side_angstrom": 10.364, "positions_angstrom": {"Al": [[9.792, 8.43, 0.088], [4.238, 7.19, 1.325], [2.905, 0.747, 4.137], [8.422, 0.395, 1.93], [3.298, 1.17, 1.21], [7.976, 7.917, 5.522], [5.144, 9.567, 10.116], [9.737, 4.759, 3.151], [5.918, 4.331, 9.294], [7.993, 0.41, 6.672], [1.873, 8.878, 2.076], [8.854, 1.052, 9.722], [0.789, 4.964, 6.021], [2.364, 8.331, 9.285]], "O": [[7.678, 0.858, 8.398], [1.62, 9.633, 8.424], [9.856, 4.546, 7.207], [9.111, 7.846, 8.929], [9.456, 6.401, 3.719], [5.224, 9.197, 4.04], [6.522, 1.319, 6.144], [3.152, 2.827, 1.746], [9.186, 10.042, 0.422], [7.081, 1.466, 2.946], [3.854, 8.367, 0.005], [7.198, 9.473, 2.284], [6.951, 3.332, 8.19], [7.358, 3.821, 5.634], [9.03, 3.115, 3.05], [2.853, 9.552, 4.881], [1.238, 8.361, 0.419], [8.025, 5.115, 2.263], [1.565, 1.739, 4.552], [3.402, 8.0, 2.674], [5.558, 7.289, 7.404], [4.723, 2.729, 9.208], [4.966, 0.106, 8.645], [6.312, 3.946, 0.565], [4.454, 2.456, 6.725], [5.91, 6.921, 1.593], [3.87, 7.121, 5.175], [0.656, 4.697, 1.909], [2.513, 0.162, 2.424], [7.066, 7.438, 4.155], [7.176, 5.678, 8.811], [4.549, 1.494, 4.051], [7.536, 9.054, 6.831], [8.139, 1.881, 0.764], [4.854, 4.705, 5.683], [2.378, 4.631, 6.789], [5.884, 3.667, 3.3], [10.359, 1.379, 9.006], [9.759, 0.639, 3.036], [9.262, 1.247, 5.832], [9.542, 8.52, 5.206], [2.387, 0.945, 10.173], [6.544, 8.602, 9.751], [0.849, 8.228, 3.229], [2.816, 7.144, 8.061], [8.971, 7.51, 1.284], [4.513, 4.973, 8.369], [2.165, 1.828, 7.752], [4.923, 0.331, 1.171], [1.003, 6.566, 5.422], [7.961, 6.5, 6.573], [3.348, 5.735, 1.1], [0.18, 4.003, 4.658], [2.085, 3.936, 9.577]], "Si": [[0.129, 7.486, 4.429], [1.48, 0.803, 8.851], [3.804, 8.432, 4.27]], "Ta": [[7.264, 3.302, 2.013], [4.056, 6.319, 6.914], [3.147, 3.397, 8.037], [7.313, 7.656, 8.372], [2.24, 4.288, 1.046], [7.583, 7.051, 2.407], [5.784, 1.61, 7.957], [8.028, 4.699, 7.166], [10.102, 1.958, 4.329], [5.581, 3.122, 5.087]], "Ti": [[5.793, 0.155, 2.934]]}}, "structure_relaxed_by_dft": {"cubic_cell_side_angstrom": 10.364, "positions_angstrom": {"Al": [[9.828, 8.459, 0.117], [4.303, 7.197, 1.319], [2.885, 0.765, 4.154], [8.432, 0.402, 1.906], [3.283, 1.165, 1.197], [7.997, 7.893, 5.475], [5.13, 9.569, 10.052], [9.774, 4.693, 3.158], [5.895, 4.384, 9.311], [7.911, 0.42, 6.674], [1.931, 8.865, 2.108], [8.836, 1.069, 9.706], [0.765, 4.905, 6.04], [2.351, 8.361, 9.292]], "O": [[7.643, 0.846, 8.403], [1.561, 9.638, 8.43], [9.814, 4.499, 7.219], [9.111, 7.875, 8.968], [9.465, 6.34, 3.699], [5.313, 9.289, 4.12], [6.462, 1.372, 6.184], [3.178, 2.824, 1.741], [9.218, 10.071, 0.406], [7.056, 1.417, 2.944], [3.871, 8.355, 10.34], [7.215, 9.429, 2.192], [6.959, 3.361, 8.268], [7.339, 3.839, 5.669], [8.995, 3.079, 3.069], [2.895, 9.56, 4.88], [1.269, 8.368, 0.441], [8.111, 5.073, 2.126], [1.5, 1.671, 4.605], [3.539, 8.082, 2.664], [5.499, 7.281, 7.425], [4.682, 2.759, 9.274], [4.923, 0.145, 8.615], [6.264, 3.979, 0.595], [4.456, 2.509, 6.816], [5.991, 6.929, 1.498], [3.914, 7.151, 5.174], [0.711, 4.613, 1.934], [2.511, 0.175, 2.434], [7.09, 7.394, 4.103], [7.158, 5.73, 8.82], [4.445, 1.638, 4.127], [7.532, 9.041, 6.777], [8.098, 1.877, 0.75], [4.754, 4.66, 5.584], [2.358, 4.625, 6.829], [5.973, 3.694, 3.313], [10.329, 1.418, 8.979], [9.74, 0.608, 3.054], [9.198, 1.208, 5.834], [9.547, 8.501, 5.109], [2.347, 0.959, 10.177], [6.563, 8.658, 9.671], [0.968, 8.106, 3.245], [2.781, 7.176, 8.059], [9.017, 7.579, 1.348], [4.505, 4.984, 8.332], [2.138, 1.846, 7.76], [4.906, 0.315, 1.115], [0.962, 6.52, 5.475], [7.981, 6.522, 6.599], [3.392, 5.755, 1.103], [0.18, 3.944, 4.672], [2.064, 3.947, 9.617]], "Si": [[0.146, 7.42, 4.413], [1.445, 0.819, 8.848], [3.903, 8.48, 4.294]], "Ta": [[7.256, 3.295, 1.999], [4.013, 6.353, 6.926], [3.118, 3.397, 8.069], [7.359, 7.665, 8.343], [2.292, 4.289, 1.068], [7.644, 6.958, 2.386], [5.767, 1.677, 8.024], [7.998, 4.694, 7.168], [10.061, 1.908, 4.351], [5.512, 3.088, 5.076]], "Ti": [[5.849, 0.064, 2.824]]}}, "run_times": ["a learned potential's quench at 7 K/ps in LAMMPS, 4 melts to a run, 4 runs (397 to 402 atoms): 3,673 to 4,606 s each on 4 vCPUs (AMD EPYC).", "a learned potential's quench of 6 small cells in LAMMPS (79 atoms): 196 s on 4 vCPUs (AMD EPYC).", "r²SCAN relaxation, 6 runs (79 to 82 atoms): 37 to 93 s each on 16 vCPUs (AMD EPYC, Intel Xeon).", "r²SCAN single point, 6 runs (79 to 82 atoms): 8 to 12 s each on 16 vCPUs (AMD EPYC, Intel Xeon).", "HSE06 single point, 6 runs (79 to 82 atoms): 16 to 35 s each on 16 vCPUs (AMD EPYC, Intel Xeon)."]}